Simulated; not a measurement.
{"formula": "InNbCl6", "space_group": "C2/m", "property": "band gap", "method": {"name": "HSE06, without phonons or spin–orbit coupling, but for the values that name the coupling", "program": "dft", "known_error": "We have no test on such crystals, and in our tests on other compounds of early transition metals HSE06 was usually wider than the measured gap, mostly an edge of absorption, by 0.4 to 1.0 eV."}, "notes": ["Coordinates of k are in the reciprocal axes of the conventional cell."], "caution": "The crystal's structure or ground state is in some doubt; see the notes after the results.", "structure": {"cell": {"a": 7.88, "b": 9.241, "c": 6.189, "beta": 107.4}, "sites": [["In", "2a", 0, 0, 0], ["Nb", "2d", 0, 0.5, 0.5], ["Cl", "4i", 0.2166, 0, 0.5558], ["Cl", "8j", 0.0994, 0.3206, 0.7811]], "relaxed_in": "r²SCAN+rVV10", "starting_structure": "a guess, made by putting other elements into a known structure and scaling its cell"}, "values": {"band_gap_eV": 2.45, "gap_type": "direct", "valence_top_at": "zone-boundary point k = (1, 0, −0.5)", "conduction_bottom_at": "zone-boundary point k = (1, 0, −0.5)", "least_direct_gap_eV": 2.45, "band_gap_with_spin_orbit_eV": 2.45}, "ground_state": {"method": "r²SCAN+rVV10", "program": "dft", "energy_above_hull_meV_per_atom": 112, "band_gap_eV": 1.86, "magnetic_order": "none"}, "notes_on_the_results": {"notes": ["Spin–orbit coupling doesn't change the gap in r²SCAN on this structure, and so is taken not to change HSE06's.", "The remaining notes are on the crystal's structure and ground state.", "The crystal's relaxation moved far from the starting structure.", "The crystal's strongest bonds, judged by their lengths, formed layers before its relaxation, and now form a three-dimensional network."]}, "run_times": {"this_property": ["HSE06 single point with band energies (8 atoms, 45 k-points, bands at 7 k-points): 10 s on 16 vCPUs (Intel Xeon).", "r²SCAN single point, 2 runs (8 atoms): 4 s (45 k-points) and 8 s (160 k-points) on 4 vCPUs (Intel Xeon).", "r²SCAN single point with band energies, 3 runs (8 atoms, 45 k-points): from 7 s (bands at 15 k-points) to 17 s (bands at 53 k-points) on 4 vCPUs (Intel Xeon), summing to 36 s.", "r²SCAN+SOC single point with band energies (8 atoms, 45 k-points, with a search for the band edges over many further k-points): 7 s on 16 vCPUs (Intel Xeon).", "Together these used 7.7 vCPU-minutes.", "Of these, the runs added for a study of the band edges with spin–orbit coupling (methods run: r²SCAN, r²SCAN+SOC) used 5.1 vCPU-minutes.", "A calculation may also rest on runs that weren't added for it."]}}